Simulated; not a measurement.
{"material": "R32 Ni₃Se₂(10-11) on Fm-3m PbS(100)", "family": "metals on semiconductors and insulators", "design": {"substrate": "PbS", "film": "Ni3Se2", "fit": 1}, "method": "One abrupt interface between two stoichiometric slabs in vacuum, at 0 K, with the film strained to the substrate. Indices are on the axes of each space group's standard setting. Each crystal was relaxed beforehand in r²SCAN+rVV10 in VASP. The learned potential PET-MAD ranked its faces and endings, and with D3 chose the arrangement, and but for magnetic metals and some other magnets set the film's thinning and inner displacements and each slab's far face, which DFT holds as they are. r²SCAN+rVV10 in our DFT code (PAW, 480 eV, dipole correction) relaxed up to 6 Å on each side of the interface, and the same atoms of each slab alone, for up to three pairs of endings. The values are those of the pair with the highest work of separation less the cost of its two cuts, which is the potential's. Band edges are those of the unstrained bulk crystals in HSE06, plus any spin–orbit shift, lined up by the atoms' potentials in each slab's middle, and followed to the interface along any field there. The spin–orbit shifts of PbS are HSE06's own, on that build. They're how far the whole zone's edges move, against the mean potential, when the coupling is turned on.", "check_against_measurements": {"summary": "The barriers were compared with published measurements on 249 pairs, whatever face was measured and with a pair's two barriers related by its measured gap, and were 0.45 eV off for electrons and 0.53 for holes (root mean square), with the largest misses on wide gaps. Their differences between two substrates under one metal beat predicting none, though for electrons only narrowly without the gaps of over 5 eV, but those between two metals on one substrate didn't: they were 0.44 eV off against 0.38, though 70% of those measured at 0.2 eV or more had the right sign. The works were compared with those of 62 pairs, mostly from liquid drops on ceramics or glass and then raised by 28% (the median by which the solid metals' calculated surface energies exceed their liquids' measured surface tensions), and were 0.76 J/m² too high on average, most of all on nitrides, SiC and diamond, and their differences were worse than predicting none (1.04 against 0.54 J/m²). The dipole is unchecked. Where two metals' barriers were calculated to differ by 0.65 eV or more, the measured difference was typically a third of that, so a ranking of metals is the calculation's, and may not hold in real contacts. The 25 electron barriers that were calculated at 0.6 eV or less, with 1.5 eV or more for holes, were 0.5 eV too low on average. About a fifth of the library was added after this comparison: most of its magnets, ordered alloys and semimetals, every crystal of over 24 atoms, and those with Pr, Nd or a noble gas. Eleven electron barriers with those metals, seven of them Cr's, were then 0.77 eV off, or 0.43 without Cr on BN, which was 2.2 eV too low. Three more were stopped unfinished.", "properties": {"electron barrier": {"bar": "missed, with an error in a change of substrate of 0.63 eV, against a bar of 0.40 and 1.31 for predicting no change", "least_change_taken_as_resolved": "0.65 eV"}, "hole barrier": {"bar": "missed, with an error in a change of substrate of 0.80 eV, against a bar of 0.40 and 1.71 for predicting no change", "least_change_taken_as_resolved": "0.8 eV"}}, "failed": {"a barrier's change between two metals on one substrate": "an error of 0.44 eV, against a bar of 0.40 and 0.38 for predicting no change", "work of separation": "an error in a change of 1.04 J/m², against a bar of 0.45 and 0.54 for predicting no change"}}, "known_limit": "Against measurements of liquid metals on crystals with a gap, this method's works of separation did worse than predicting no change. They are those of ideal, clean faces, and can be many times the measured ones, above all on diamond, SiC and nitrides. Our DFT code often warns that a k-mesh, which is shifted off Γ, lacks the crystal's symmetry. For 107 bulk crystals with that warning, the HSE06 gaps were within 0.1 eV of VASP's. Its effect on the slabs is untested.", "warnings": ["Nothing tests how far the two crystals would react in time, or whether this interface could be grown. Other faces, endings or oxygen contents can give very different values."], "caution": "Some of these results are doubtful; see the notes after them.", "substrate": {"formula": "PbS", "space_group": "Fm-3m", "lattice_lengths_A": [5.944, 5.944, 5.944], "face": "(100)", "cells_in_the_ending": 1, "outer_planes_before_relaxing": "PbS, PbS at 3.0 Å", "on_the_relaxed_bare_face": "each element's outermost atom lies at a depth of 0.0 Å for Pb and 0.0 Å for S", "hse06_gap_eV": 0.3, "r2scan_rvv10_gap_without_spin_orbit_coupling_eV": 0.59, "spin_orbit_coupling_included": true, "bare_ionisation_energy_eV": 4.4, "bare_electron_affinity_eV": 4.1}, "film": {"formula": "Ni3Se2", "space_group": "R32", "lattice_lengths_A": [5.96, 5.96, 7.173], "face": "(10-11)", "cells_in_the_ending": 1, "outer_planes_before_relaxing": "NiSe, Ni at 1.1 Å, NiSe at 2.1 Å", "on_the_relaxed_bare_face": "each element's outermost atom lies at a depth of 0.0 Å for Se and 0.3 Å for Ni", "note": "The lattice lengths are the unstrained crystal's, and the bare levels the strained film's.", "bare_work_function_eV": 4.63}, "fit": "1 cell of Ni₃Se₂(10-11) on 1 of PbS(100), with [01-1-1] along [011], in 17.7 Å² and 31 atoms; the film is strained by +0.9% and −0.2% in the plane and −0.2% along its normal", "values": {"electron_barrier_eV": null, "hole_barrier_eV": null, "work_of_separation_J_per_m2": 0.79, "shortest_distance_across_A": 2.34, "interface_dipole_eV": null}, "standard_errors": {"electron_barrier_eV": null, "hole_barrier_eV": null, "interface_dipole_eV": null}, "definitions": {"electron_barrier_eV": "The substrate's conduction edge less the Fermi level.", "hole_barrier_eV": "The Fermi level less the substrate's valence edge.", "work_of_separation_J_per_m2": "The energy to part the interface into two relaxed slabs, with the film still strained.", "shortest_distance_across_A": "The shortest distance between an atom of the substrate and one of the film.", "interface_dipole_eV": "How far joining raises the film's levels against the substrate's, from where a common vacuum level puts them.", "standard_errors": "Rough allowances for tied endings, a field in a slab, charge in r²SCAN's bands or a semimetal's gap on the k-mesh. They aren't statistical, and leave out the method's own error."}, "search": ["the learned potential PET-MAD, with D3's dispersion, relaxed 32 placings, and has a work of separation of 0.92 J/m² for this one", "PbS ends, before relaxing and in one cell of its face, in PbS, PbS at 3.0 Å", "Ni₃Se₂ ends, before relaxing and in one cell of its face, in NiSe, Ni at 1.1 Å, NiSe at 2.1 Å", "Ni₃Se₂ is chiral, and the search may have laid it in either hand"], "other_endings": [], "bonding": "shortest distance across 2.34 Å (Ni–S, the film's atom first); contacts within 1.17 times their covalent radii and 0.7 Å of both atoms' shortest: Ni–S 5.7 per nm² at 2.34 Å, Se–Pb 5.7 per nm² at 2.94 Å", "structure": {"cell_A": [[4.203, 0.0, 0.0], [0.0, 4.203, 0.0], [0.0, 0.0, 48.0]], "symbols": "Pb S Pb S Pb S Pb S Pb S Pb S Pb S Pb S Se Ni Ni Ni Se Se Ni Ni Ni Se Se Ni Ni Ni Se", "substrate_atoms": 16, "positions_from_the_learned_potential_A": [[2.11, 2.1, 7.02], [0.01, 0.01, 7.07], [0.0, 4.2, 9.84], [2.11, 2.1, 9.8], [2.1, 2.1, 12.95], [0.0, 0.0, 12.95], [0.0, 0.0, 15.92], [2.1, 2.1, 15.92], [2.1, 2.1, 18.9], [0.0, 0.0, 18.9], [0.0, 0.0, 21.87], [2.1, 2.1, 21.87], [2.12, 2.09, 24.81], [4.15, 4.18, 24.78], [0.04, 4.17, 27.71], [2.4, 2.09, 28.04], [2.93, 2.19, 40.98], [0.82, 3.11, 40.66], [2.98, 0.08, 39.83], [2.05, 2.18, 38.74], [0.89, 0.12, 38.72], [3.12, 2.12, 36.7], [0.99, 3.2, 36.67], [3.08, 0.03, 35.63], [2.05, 2.15, 34.59], [0.97, 0.07, 34.56], [3.15, 2.1, 32.52], [1.04, 3.17, 32.5], [3.14, 0.03, 31.46], [2.09, 2.16, 30.34], [1.03, 0.08, 30.47]], "relaxed_positions_A": [[2.11, 2.1, 7.02], [0.01, 0.01, 7.07], [0.0, 4.2, 9.84], [2.11, 2.1, 9.8], [2.1, 2.1, 12.95], [0.0, 0.0, 12.95], [0.0, 0.0, 15.92], [2.1, 2.1, 15.92], [2.1, 2.1, 18.9], [0.0, 0.0, 18.9], [0.0, 0.0, 21.87], [2.1, 2.1, 21.87], [2.13, 2.09, 24.84], [4.21, 4.17, 24.77], [0.02, 4.18, 27.7], [2.39, 2.1, 28.01], [2.91, 2.2, 40.97], [0.79, 3.12, 40.66], [2.95, 0.1, 39.83], [2.03, 2.19, 38.74], [0.87, 0.13, 38.71], [3.1, 2.13, 36.69], [0.97, 3.22, 36.67], [3.06, 0.05, 35.63], [2.03, 2.16, 34.59], [0.95, 0.08, 34.56], [3.12, 2.11, 32.51], [1.02, 3.18, 32.5], [3.13, 0.03, 31.45], [2.09, 2.16, 30.33], [1.02, 0.08, 30.47]], "largest_force_eV_per_A": 0.03}, "notes_on_the_results": {"warnings": ["Spin–orbit coupling may close or invert PbS's gap, so its edges may be out by a few tenths of an eV.", "The Fermi level has reached r²SCAN's own conduction band, whose carriers hold it back, so the barriers are less sure. The edges are read just behind the relaxed atoms.", "The comparison with measurements had no search of the whole zone, and took every spin–orbit shift from r²SCAN, so it doesn't test how the edges of PbS are found here."], "why_null": "Values of electron_barrier_eV, hole_barrier_eV and interface_dipole_eV that aren't known to be sound are left out."}, "run_times": ["structure search with the learned potential PET-MAD and D3 (31 atoms): 49 s on 16 vCPUs (AMD EPYC).", "r²SCAN+rVV10 potentials and edges of a bulk crystal in our DFT code (2 atoms): 5 s on 16 vCPUs (AMD EPYC).", "HSE06 band edges of a bulk crystal in our DFT code (2 atoms): 8 s on 16 vCPUs (AMD EPYC).", "r²SCAN+rVV10 relaxation of a slab in our DFT code, 3 runs (15 to 31 atoms): 15 to 32 s each on 16 vCPUs (AMD EPYC).", "r²SCAN+rVV10 single point of a slab in our DFT code, 3 runs (15 to 31 atoms): 12 to 52 s each on 16 vCPUs (AMD EPYC).", "HSE06 band edges of PbS, at listed points and over the zone, in our DFT code (2 atoms): 9 s on 16 vCPUs (AMD EPYC).", "HSE06 band edges of PbS over the zone, without and with spin–orbit coupling, each started from r²SCAN, in our DFT code (2 atoms): 54 s on 16 vCPUs (Intel Xeon)."]}